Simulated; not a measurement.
{"formula": "Ba2AgAl", "space_group": "P2_1/m", "property": "plasma frequency and Fermi velocity", "method": {"name": "r²SCAN", "program": "The DFT code and BoltzTraP2 26.3.1", "known_error": "In our tests on 28 metals, its plasma frequencies missed the measured ones by 13% in the median and were mostly too high, most of all in the magnets Fe and FeSn, at 1.7 and 2.6 times the measured."}, "notes": ["BoltzTraP2 interpolated the bands from 1504 irreducible k-points. The sums over the Fermi surface are at 300 K, without spin–orbit coupling. The plasma frequency is Drude's, unscreened. All electrons are taken to have one mean free path λ, which isn't calculated. Correlations that make electrons heavier are left out."], "structure": {"cell": {"a": 6.303, "b": 4.897, "c": 9.761, "beta": 100.52}, "sites": [["Ba", "2e", 0.2175, 0.25, 0.4162], ["Ba", "2e", 0.7273, 0.25, 0.9373], ["Ag", "2e", 0.6785, 0.25, 0.2758], ["Al", "2e", 0.1923, 0.25, 0.7666]], "relaxed_in": "r²SCAN", "starting_structure": "a guess, made by putting other elements into a known structure and scaling its cell"}, "values": {"plasma_frequency_eV": 1.42, "rms_fermi_velocity_1e5_m_per_s": 2.52, "resistivity_times_mean_free_path_1e-16_ohm_m2": 68.3, "lowest_plasma_frequency_eV": 0.86, "highest_plasma_frequency_eV": 1.98, "resistivity_times_mean_free_path_along_best_axis_1e-16_ohm_m2": 40.2, "resistivity_times_mean_free_path_along_worst_axis_1e-16_ohm_m2": 145}, "ground_state": {"method": "r²SCAN", "program": "dft", "energy_above_hull_meV_per_atom": 44, "magnetic_order": "none"}, "notes_on_the_results": {"notes": ["The plasma frequency is 1.98 eV along b, 1.19 at 8° from [101] and 0.86 at 17° from [10−1], with a root mean square of 1.42. On their own k-mesh, these sums have 0.45 states per eV and atom at the Fermi level.", "The resistivity times λ is 40.2 × 10⁻¹⁶ Ω m² along b, 82.5 at 6° from [101] and 145 at 19° from [10−1], with a harmonic mean of 68.3."]}, "run_times": {"this_property": ["r²SCAN single point with band energies, 7 runs (8 atoms, 150 k-points): from 14 s (bands at 78 k-points) to 48 s (bands at 1,504 k-points) on 16 vCPUs (Intel Xeon), summing to 2.8 min.", "BoltzTraP2, band interpolation and Boltzmann transport, 4 runs (8 atoms, 8 bands): from 3 s (78 irreducible k-points) to 13 s (1,504 irreducible k-points) on 4 vCPUs, summing to 23 s.", "Together these used 47 vCPU-minutes."]}}